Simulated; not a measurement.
{"reaction": "GeCl4 + SiHCl3 → GeCl3SiCl3 + HCl", "what": "Silylation in the gas: the SiCl3 of SiHCl3 takes the place of Cl on Ge, and that leaves with its H.", "about": "One reaction of two uncharged molecules in the gas. The first is a precursor for atomic layer or chemical vapour deposition, a fragment of one or the product of its earlier exchanges, and the other a co-reactant, etchant, by-product or radical that it may meet. Such reactions run where doses overlap, and are only analogues of those on a surface. The reaction was listed by rule, so the same pair may react faster in another way, and its molecules may never have been made. Each is taken as a monomer, though some, such as BH3 and many of Al's, dimerise. Formulas show which atoms are joined, and no multiple bonds.", "method": {"program": "PySCF 2.15.1, in Gaussian basis sets with density fitting. Elements beyond Kr have scalar-relativistic core potentials, and lighter ones no relativity.", "search": "The learned potential OrbMol-v2 searched each molecule's shapes, conformers and spins. It sought the path from random guesses with the bonds half made, and by drawing the free molecules together, and followed each saddle down on both sides. Isomers of one complex are taken to interconvert freely.", "structures": "The lowest few forms of each molecule and the lowest path's saddles were relaxed in ωB97X-D3(BJ), in def2-TZVP with def2-SVP on C and H. So were that path's intermediates, and the reactants' complex and the deepest one where the potential binds them by over 34 kJ/mol, in one whole spin. That functional also gave the harmonic vibrations (by finite differences), the dipoles, the Mayer bond orders and the Hirshfeld charges, whose free atoms are spherical, spin-restricted Hartree–Fock ones.", "energies": "Single points on those structures in def2-TZVPD, with no counterpoise correction. ωB97M-V is the main method, and each molecule has the spin that is lowest in it. Open shells are unrestricted, and so is a singlet saddle, pair's complex or molecule with a partly filled d shell, where ωB97X-D3(BJ) finds that lower. Those states were tested for stability only in that functional, from which the others start. The d⁰ molecules of Cr, Ru and Os were tested too, unless a doubt says otherwise, but are taken as open shells only where all four functionals prefer that by 8 kJ/mol or more, since exact exchange favours it. Other singlet molecules are restricted and untested. r²SCAN has no exact exchange, and usually puts barriers too low. Spin–orbit coupling is left out, but for the levels of free O, OH and halogen atoms, which are from separate first-order PBE0 runs in our DFT code.", "CCSD(T)": "On restricted Hartree–Fock orbitals with a frozen core, in def2-TZVPP, plus MP2's change on going to def2-QZVPP. It isn't extrapolated to a complete basis. Transition metals' outer s and p shells, and the d shells of Ga to Br and In to I, are correlated in these valence bases with no counterpoise correction, which overbinds their saddles and complexes (by up to 26 kJ/mol, or 39%, in a few tests in MP2).", "thermal_terms": "Ideal gases at 1 bar, of rigid rotors with unscaled harmonic vibrations, each in one conformer. The entropy of modes under about 100 cm⁻¹ is damped by Grimme's formula. All the methods share these terms.", "rates": "Transition-state theory from the free reactants over each saddle, with Eckart's tunnelling. That is in series with their meeting, as hard spheres 5 Å across, and with the products' parting, by detailed balance with such a meeting (or for a single product, with its falling apart at kT/h). They're forward rates, in the limit of high pressure, with any complex in a steady state. An error of 10 kJ/mol changes one eightfold at 300 °C. The shared entropies' error can be tenfold too, and isn't in the spread."}, "known_errors": ["Against measurements on small molecules, ωB97M-V missed three of our five marks. Its reaction enthalpies are off by 7 kJ/mol on average (8%) in 27 cases with no transition metal, which passed, and by 20 (24%) in 14 with one, which missed. Its 16 rates of abstraction are off threefold on average, which passed. Its 12 other rates are off twentyfold, and their changes between like cases by 106%, which missed. The worst are its only two of transition metals: Ti(NMe2)4 with NH3 is ten million times too slow, for no known reason, and Fe(CO)4 with H2, which changes spin, 20,000 times too fast. Its 20 activation energies are off by 7 kJ/mol (42%), which missed. In that order CCSD(T), which lacks that Ti case, is off by 6%, 16%, elevenfold, eightfold and 21%. Four more cases have no calculated rate. Nearly all the rates are of silanes and germanes, and none is of Mo, W, Ru, Rh or Ir, nor of an exchange between centres, a silylation, an addition to an oxo or a transfer of O.", "In 47 random cases with a rate, most of them small, a separate search from other random starts gave one over ten times higher in 1 (2%), by 300,000 times, and over ten times lower in 2.", "DFT refines only the potential's lowest saddle for a stage, unless that fails. "], "molecules": {"GeCl4": {"spin": "singlet", "reacting_bonds": ["Ge–Cl 2.11 Å, order 1.12"], "charges_e": ["Ge +0.42"], "dipole_D": 0.0, "symmetry_number": 12}, "SiHCl3": {"spin": "singlet", "reacting_bonds": ["H–Si 1.47 Å, order 0.94"], "dipole_D": 0.83, "symmetry_number": 3}, "GeCl3SiCl3": {"spin": "singlet", "reacting_bonds": ["Ge–Si 2.35 Å, order 0.85"], "charges_e": ["Ge +0.31"], "dipole_D": 1.4, "symmetry_number": 3}, "HCl": {"spin": "singlet", "reacting_bonds": ["H–Cl 1.28 Å, order 0.99"], "dipole_D": 1.26, "symmetry_number": 1}}, "reaction_enthalpy_at_298_K_kJ_mol": {"ωB97M-V": 48.4, "PW6B95-D3(BJ)": 44.0, "PBE0-D3(BJ)": 38.0, "r²SCAN-D4": 45.3, "CCSD(T)": 46.4, "range": "10.4 kJ/mol, 23% of their mean size", "signs": "agree"}, "of_which_zero_point_kJ_mol": -6.4, "reaction_entropy_at_298_K_J_mol_K": -8.5, "ωB97M-V_reaction_free_energy_at_1_bar_kJ_mol": {"100 °C": 52.6, "200 °C": 54.9, "300 °C": 57.2, "400 °C": 59.6}, "paths": [{"whole_spin": "singlet", "tries": 192, "path": "The lowest found. A lower one may exist.", "stages": [{"saddle_between": "the reactants' complex and the products' complex, by descents in DFT", "imaginary_mode_cm-1": "1186i", "enthalpy_over_the_free_reactants_at_298_K_kJ_mol": {"ωB97M-V": 271.1, "PW6B95-D3(BJ)": 252.6, "PBE0-D3(BJ)": 239.7, "r²SCAN-D4": 238.7, "CCSD(T)": 275.8, "range": "37.1 kJ/mol, 15% of their mean size", "signs": "agree"}, "of_which_zero_point_kJ_mol": -7.3, "entropy_at_298_K_J_mol_K": -153.4, "parting": ["Ge–Cl 2.53 Å, order 0.53", "H–Si 1.76 Å, order 0.35"], "forming": ["Ge–Si 2.75 Å, order 0.44", "H–Cl 1.67 Å, order 0.33"], "other_bonds_between_the_two": ["Cl–Si 3.40 Å, order 0.13", "Ge–H 1.78 Å, order 0.23"], "charge_on_the_first_reactants_atoms_e": -0.14, "structure_Å": "Cl 0.00 0.00 0.00; Ge -1.22 1.51 -1.63; Cl -0.24 0.52 -3.21; Cl -2.83 2.47 -2.71; Cl -0.35 3.18 -0.67; Cl -4.23 -0.55 -2.04; Si -3.36 0.28 -0.42; H -1.60 0.30 -0.38; Cl -4.31 1.90 0.29; Cl -3.26 -1.11 1.04"}]}], "rates": {"°C": [100, 200, 300, 400], "log10_rate_constant_cm3_per_molecule_and_s": {"ωB97M-V": [-52.0, -44.1, -38.9, -35.2], "PW6B95-D3(BJ)": [-49.5, -42.1, -37.3, -33.8], "PBE0-D3(BJ)": [-47.6, -40.7, -36.1, -32.8], "r²SCAN-D4": [-47.5, -40.6, -36.0, -32.7], "CCSD(T)": [-52.7, -44.7, -39.4, -35.6], "range": [5.2, 4.1, 3.4, 2.9]}, "ωB97M-V_log10_chance_per_collision": [-42.4, -34.6, -29.4, -25.7], "ωB97M-V_limited_at_300_°C_by": "a saddle", "ωB97M-V_tunnelling_factor_at_the_highest_saddle": [2.9, 1.8, 1.5, 1.3]}, "run_times": ["search over shapes, conformers and spins, with the learned potential OrbMol-v2, 4 runs (2 to 8 atoms): 10 to 15 s each on 4 vCPUs (AMD EPYC).", "ωB97X-D3(BJ) relaxations and vibrations, and single points in four functionals, in PySCF, 2 runs (5 atoms): 83 to 176 s each on 8 vCPUs (AMD EPYC, Intel Xeon).", "ωB97X-D3(BJ) relaxations and vibrations, and single points in four functionals, in PySCF (8 atoms): 490 s on 16 vCPUs (AMD EPYC).", "ωB97X-D3(BJ) relaxations and vibrations, and single points in four functionals, in PySCF (2 atoms): 8 s on 4 vCPUs (AMD EPYC).", "search for a reaction's path, with the learned potential OrbMol-v2, 2 runs (10 atoms): 193 to 335 s each on 16 vCPUs (AMD EPYC).", "ωB97X-D3(BJ) saddle search and vibrations, and single points in four functionals, in PySCF (10 atoms): 3,514 s on 16 vCPUs (AMD EPYC).", "CCSD(T) in a triple-zeta basis, and MP2 in that and a quadruple-zeta one, in PySCF (10 atoms): 5,273 s on 32 vCPUs (AMD EPYC).", "CCSD(T) in a triple-zeta basis, and MP2 in that and a quadruple-zeta one, in PySCF (5 atoms): 247 s on 8 vCPUs (AMD EPYC).", "CCSD(T) in a triple-zeta basis, and MP2 in that and a quadruple-zeta one, in PySCF, 2 runs (2 to 5 atoms): 4 to 143 s each on 4 vCPUs (AMD EPYC).", "CCSD(T) in a triple-zeta basis, and MP2 in that and a quadruple-zeta one, in PySCF (8 atoms): 1,913 s on 16 vCPUs (AMD EPYC)."]}